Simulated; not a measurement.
{"title": "Diffusion of V through WC, as an interstitial", "series": ["Guests in WC, between the sites", "V in conducting carbides, between the sites"], "method": "Plane-wave PAW DFT in our DFT code, in a neutral periodic cell of the ideal crystal, of fixed size, at 0 K, with no zero-point energy or spin–orbit coupling. The learned potential PET-OMat-S 1.0 proposed starting structures, and gives none of the values. r²SCAN relaxed them with quicker settings: a 2×2×2 k-mesh, a smearing of 0.2 eV, coarser grids, larger cores for a host's late metals, and plane waves that fade out around 390 eV. r²SCAN's energies are single points at those structures, on a 6×6×6 mesh (interpolated from a coarser one) with that cutoff at 390 eV and a search for lower electronic and magnetic states, and are extrapolated from a smearing of 0.1 eV to none. PBEsol, RPBE and optB86b-vdW gave single points on the coarse mesh, with spin only where r²SCAN has moments and with those structures stretched to each one's own lattice, and take r²SCAN's correction for the mesh.", "search": "The potential found 12 forms and tried 73 paths between them. r²SCAN then made 25 relaxations, screened the saddles that could matter by single points, and made 19 climbing-image elastic bands, from bent starts. No saddle's vibrations were calculated. The search lets the guest push out a host atom that stays near, but adds no other defect to the ideal crystal. This is diffusion through the perfect lattice, while in a real film grain boundaries are often much faster.", "definitions": "The migration barrier is the highest saddle of the lowest path found on which the guest can travel without end, over the defect's lowest form. The highest saddle over the guest's own element is the solution energy plus the barrier. The guest comes from body-centred cubic V. The host's formation energy takes its carbon from diamond. A relaxation volume is by how much the defect would swell the crystal at a fixed shape (which the bulk modulus also assumes), and directions are on the conventional cell's three axes.", "known_errors": "Interstitials' barriers in compounds haven't been checked against measurements. In tests, a final mesh 1.6 times as dense moved 9 barriers by 0.01 eV on average (0.4% of their size, and 0.03 eV at most), and 21 vacancies' formation energies by 0.03 eV on average (1.4% of their size, and 0.13 eV at most). Cells of twice the size moved 14 barriers by 0.09 eV on average (3.0% of their size, and 0.39 eV at most), and 12 vacancies' formation energies by 0.07 eV on average (2.3% of their size, and 0.29 eV at most). VASP in our DFT code's place moved 7 barriers by 0.01 eV on average (0.3% of their size, and 0.02 eV at most), and 4 vacancies' formation energies by 0.01 eV on average (0.3% of their size, and 0.02 eV at most). The search can miss a lower path or form. Of 53 routes that a test searched again, twice as hard and with other potentials, 4 ended with a saddle or a resting form over 0.1 eV lower, and 2 with one that much higher, by up to 23% of the barrier. ", "host": {"name": "WC", "structure": "WC type", "space_group": "P-6m2 (187)", "r²SCAN lattice constants, Å": [2.913, 2.913, 2.836], "r²SCAN bulk modulus, GPa": 404, "supercell": "128 sites, at least 11.34 Å from their images", "formation energy, eV per atom": {"r²SCAN": -0.23, "PBEsol": -0.25, "RPBE": -0.2, "optB86b-vdW": -0.25}, "r²SCAN mean Bader charges, e": {"W": 1.49, "C": -1.49}, "r²SCAN chemical potentials, in eV from the pure elements'": {"W-rich": {"W": 0.0, "C": -0.46}, "C-rich": {"W": -0.46, "C": 0.0}}}, "values": {"migration barrier, eV": {"r²SCAN": 2.35, "PBEsol": 2.2, "RPBE": 2.2, "optB86b-vdW": 2.19}, "solution energy, eV": {"r²SCAN": 8.46, "PBEsol": 8.19, "RPBE": 8.22, "optB86b-vdW": 8.21}, "highest saddle over the guest's own element, eV": {"r²SCAN": 10.82, "PBEsol": 10.39, "RPBE": 10.42, "optB86b-vdW": 10.4}, "directions": "That barrier is for travel within the (0 0 1) plane or any equivalent.", "migration barrier in all three dimensions, eV": {"r²SCAN": 3.03, "PBEsol": 3.44, "RPBE": 3.11, "optB86b-vdW": 3.16}, "agreement": "r²SCAN, PBEsol, RPBE and optB86b-vdW put the migration barrier from 2.19 to 2.35 eV, a spread of 7% of r²SCAN's value."}, "rates": {"about": "Each is log₁₀ of a rate in s⁻¹, as ν exp(−E/kT) with that functional's energy. ν is 9 THz, the frequency in a sine-shaped well of the limiting hop's r²SCAN height, length and mass. That leaves out the entropy and the number of equivalent hops, which can add two or more decades, and an error of 0.1 eV is 0.75 decades at 400 °C.", "one interstitial's passages over the highest saddle": {"100 °C": {"r²SCAN": -18.8, "PBEsol": -16.7, "RPBE": -16.7, "optB86b-vdW": -16.6}, "400 °C": {"r²SCAN": -4.7, "PBEsol": -3.5, "RPBE": -3.5, "optB86b-vdW": -3.5}, "800 °C": {"r²SCAN": 1.9, "PBEsol": 2.6, "RPBE": 2.6, "optB86b-vdW": 2.7}}}, "the lowest form, in r²SCAN": {"form": "The guest lies off the sites, 0.93 Å from the nearest. Empty or shared site: C (0.9 Å from the guest). An atom of C (2.0 Å from the guest) lies off the sites, 1.58 Å from an atom of C.", "guest's nearest atoms' distances, Å": {"C": [2.03, 2.16, 2.17], "W": [2.27, 2.27, 2.29, 2.29]}, "guest's Bader charge, e": 0.67, "guest's Bader volume, Å³": 8.4, "guest's moment, μB": 0.0, "relaxation volume, Å³": 14.8, "atoms around the guest (x y z from it, Å)": "C 1.42 -1.45 0.00; C 1.45 1.60 0.00; C -1.50 1.57 0.00; W -1.66 -0.08 1.55; W -1.66 -0.08 -1.55; W 1.63 -0.01 1.61; W 1.63 -0.01 -1.61; W -0.03 2.44 1.42; W -0.03 2.44 -1.42; W -0.03 -2.56 1.43; W -0.03 -2.56 -1.43; C -0.03 -0.92 2.87; C -0.03 -0.92 -2.87; C 2.93 -0.97 0.00; C -3.00 -0.92 0.00"}, "the highest saddle, in r²SCAN": {"on a hop in which": "the guest moves 1.63 Å", "guest's nearest atoms' distances, Å": {"C": [2.14, 2.46, 2.46], "W": [2.17, 2.17, 2.53, 2.53, 2.54, 2.54]}, "guest's Bader charge, e": 0.72, "guest's Bader volume, Å³": 8.5, "guest's moment, μB": 0.0, "relaxation volume, Å³": 14.9, "atoms around the guest (x y z from it, Å)": "C 1.85 -1.07 0.00; W -1.20 0.70 -1.67; W -1.20 0.69 1.67; C -2.45 -0.22 0.00; C -1.03 2.24 0.00; W 0.44 -2.01 -1.48; W 1.96 0.62 -1.48; W 0.44 -2.01 1.48; W 1.96 0.63 1.48; C 0.43 -0.25 -2.87; C 0.43 -0.25 2.87; C -0.99 -2.78 0.00; C 1.91 2.25 0.00; C 1.91 -2.77 0.00; C 3.36 -0.26 0.00; W -2.48 -1.93 -1.42; W 0.43 3.11 -1.42; W -2.48 -1.93 1.42; W 0.43 3.11 1.42"}, "path": {"about": "Energies here are r²SCAN's with the quicker settings, over form A, which is the lowest with the final ones. These hops can be repeated without end, and each round advances the guest by 2.52 Å along [1 2 0] on average.", "forms": {"A": {"energy, eV": 0.0, "form": "The guest lies off the sites, 0.93 Å from the nearest. Empty or shared site: C (0.9 Å from the guest). An atom of C (2.0 Å from the guest) lies off the sites, 1.58 Å from an atom of C."}, "B": {"energy, eV": 0.24, "form": "The guest lies off the sites, 1.66 Å from the nearest."}}, "hops": [{"from": "A", "to": "B", "in which": "an atom of C moves 1.47 Å", "top, eV": 0.72}, {"from": "B", "to": "A", "in which": "an atom of C moves 1.47 Å", "top, eV": 0.72}, {"from": "A", "to": "A", "in which": "the guest moves 1.63 Å", "top, eV": 2.3}]}, "run_times": ["r²SCAN relaxation of the perfect supercell, in our DFT code (128 atoms): 47 s on 16 vCPUs (AMD EPYC).", "r²SCAN single points at the full cutoff, on the fine mesh with a search for lower electronic states, and on the coarse mesh, in our DFT code (128 atoms): 577 s on 16 vCPUs (AMD EPYC).", "single points in PBEsol, RPBE, optB86b-vdW, in our DFT code (128 atoms): 96 s on 8 vCPUs (AMD EPYC).", "relaxations of a reference crystal or molecule in each functional, in our DFT code, 8 runs (1 to 8 atoms): 4 to 17 s each on 8 vCPUs (AMD EPYC).", "a search for forms and paths with the learned potential PET-OMat-S 1.0, which only proposes structures (129 atoms): 1,121 s on 8 vCPUs (AMD EPYC).", "a stretch of the search for the lowest path, which is many r²SCAN relaxations and elastic bands, in our DFT code (129 atoms): 760 s on one H100.", "r²SCAN single points at the full cutoff, on the fine mesh with a search for lower electronic states, and on the coarse mesh, in our DFT code, 3 runs (129 atoms): 26 to 51 s each on one H100.", "single points in PBEsol, RPBE, optB86b-vdW, in our DFT code (129 atoms): 18 s on one H100."]}